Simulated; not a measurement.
{"formula": "La3AgSiTe7", "space_group": "P6_3", "property": "effective masses", "method": {"name": "r²SCAN+rVV10 without spin–orbit coupling or phonons, as the bare bands' conductivity masses, averaged over each edge's carriers at 300 K", "program": "The DFT code and BoltzTraP2 26.3.1", "known_error": "In our tests against HSE06 with spin–orbit coupling, r²SCAN's mean masses were 8% off for the electrons of 12 semiconductors and 13% off for the holes of nine, which were mostly too light."}, "notes": ["A carrier's mass is the harmonic mean over directions.", "The distance to the next band is the least at one k-point, among the states within 0.1 eV of the edge.", "Spin–orbit coupling on its heavy atoms can change the masses markedly.", "Coordinates of k are in the reciprocal axes of the conventional cell.", "The remaining notes are on the crystal's structure and ground state.", "r²SCAN+rVV10 puts Cu's and Ag's filled d levels too high, so such a compound's gap is typically 0.6 to 1.1 eV too narrow, and can close.", "With spin–orbit coupling a gap in r²SCAN+rVV10 is usually too narrow, so it needn't be nearer the real one than the gap without."], "caution": "The crystal's structure or ground state is in some doubt; see the notes after the results.", "values": {"electron_mass_mₑ": 0.59, "electron_masses_by_direction_mₑ": {"in the ab plane": 0.71, "along c": 0.45}, "electron_density_of_states_mass_mₑ": 0.95, "effective_density_of_conduction_states_at_300_K_per_cm3": 2.3e+19, "conduction_bottom_at": "near k = (0, 0, 0.36)", "distance_to_the_next_conduction_band_eV": 0.3, "hole_mass_mₑ": 1.0, "hole_masses_by_direction_mₑ": {"in the ab plane": 0.9, "along c": 1.3}, "hole_density_of_states_mass_mₑ": 1.7, "effective_density_of_valence_states_at_300_K_per_cm3": 5.7e+19, "valence_top_at": "near k = (0, 0, 0.1)", "distance_to_the_next_valence_band_eV": 0.01}, "structure": {"cell": {"a": 11.551, "c": 6.553}, "sites": [["Ag", "2a", 0, 0, 0], ["La", "6c", 0.1283, 0.3562, 0.0327], ["Si", "2b", "1/3", "2/3", 0.6221], ["Te", "2b", "1/3", "2/3", 0.2425], ["Te", "6c", 0.0962, 0.2672, 0.5195], ["Te", "6c", 0.1027, 0.5823, 0.7731]], "relaxed_in": "r²SCAN+rVV10", "starting_structure": "a guess, made by putting other elements into another crystal's structure, and relaxing or resizing it with learned potentials"}, "ground_state": {"method": "r²SCAN+rVV10", "program": "dft", "energy_above_hull_meV_per_atom": 0, "magnetic_order": "none"}, "notes_on_the_results": {"notes": ["The remaining notes are on the crystal's structure and ground state.", "The ground state's band edges weren't searched for again with spin–orbit coupling, so its gap with that may be too wide."]}, "run_times": {"this_property": ["r²SCAN+rVV10 single point with band energies, 6 runs (24 atoms, 16 k-points): from 21 s (bands at 16 k-points) to 4.4 min (bands at 320 k-points) on 16 vCPUs (AMD EPYC), summing to 18 min.", "r²SCAN+rVV10 single point with band energies (24 atoms, 16 k-points, bands at 2 k-points): 28 s on 4 vCPUs (AMD EPYC).", "BoltzTraP2, band interpolation and Boltzmann transport (24 atoms, 7 bands, 468 irreducible k-points): 14 s on 4 vCPUs (AMD EPYC).", "Together these used 4.9 vCPU-hours."]}}